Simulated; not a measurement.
{"series": "F at the Σ3 (111)[1-10] symmetric tilt boundary of fcc metals", "what_changes": "the host", "about": "These values are gathered from the members' own records, and the series may have further members that aren't given here. A pair of members is compared in the methods that have both. The methods disagree on it if two put it in opposite orders, each by more than any stated margin, and it's otherwise too close to tell if one is within that margin. Signs are counted likewise. A percentage is null where the mean size is within the margin. Agreement between methods doesn't show that they're right.", "quantities": [{"quantity": "segregation energy, in eV: the guest's lowest form at the boundary less its lowest in the bulk, so negative where it's bound", "methods_and_checks": ["r²SCAN relaxations, from a learned potential's search, with the other methods as single points on those structures, scaled to their own lattices. They're at 0 K, with one guest in a small periodic cell. In our tests on 14 cases in metals, twice the area moved the lowest segregation energy by 0.04 eV on average (6% of the mean size, and at most 0.20 eV), and the change in the work of separation by 0.05 eV on average (5% of the mean size, and at most 0.39 eV). Harder searches on other potentials found a form over 0.05 eV lower, in the bulk or at the boundary, in none of 40 random cases, and on the faces in 1 of 40. This sort missed its lab check, of segregation energies in metals. Differences between guests' enthalpies in one metal were off by 0.43 eV, or 139% of their measured size. The median of three of our higher-energy boundaries stood for a polycrystal. Ours is the lowest site's energy at 0 K, while a measurement is made hot, and averages over many sites."], "members": [{"member": "Al", "r²SCAN": -0.03, "PBEsol": -0.04, "RPBE": -0.04}, {"member": "Cu", "r²SCAN": 0.0, "PBEsol": 0.0, "RPBE": 0.0}, {"member": "Rh", "r²SCAN": -0.17, "PBEsol": -0.18, "RPBE": -0.16}, {"member": "Ir", "r²SCAN": -0.3, "PBEsol": -0.3, "RPBE": -0.27}], "agreement": {"margin": 0.05, "all methods": {"on_each_member's_sign": {"agree": 2, "disagree": 0, "too_close_to_tell": 2}, "on_each_pair's_order": {"agree": 5, "disagree": 0, "too_close_to_tell": 1}}, "PBEsol against r²SCAN": {"on_each_member's_sign": {"agree": 2, "disagree": 0, "too_close_to_tell": 2}, "on_each_pair's_order": {"agree": 5, "disagree": 0, "too_close_to_tell": 1}, "mean_difference": -0.005, "mean_absolute_difference_as_percent_of_the_mean_size": 4.0, "mean_absolute_difference_in_changes_between_members_as_percent_of_their_mean_size": 3.8}, "RPBE against r²SCAN": {"on_each_member's_sign": {"agree": 2, "disagree": 0, "too_close_to_tell": 2}, "on_each_pair's_order": {"agree": 5, "disagree": 0, "too_close_to_tell": 1}, "mean_difference": 0.0075, "mean_absolute_difference_as_percent_of_the_mean_size": 10.0, "mean_absolute_difference_in_changes_between_members_as_percent_of_their_mean_size": 12.5}}}, {"quantity": "change in the ideal work of separation, in eV for each guest, when the boundary is parted into two free faces, with the guest in its lowest form on or just under either face", "methods_and_checks": ["r²SCAN relaxations, from a learned potential's search, with the other methods as single points on those structures, scaled to their own lattices. They're at 0 K, with one guest in a small periodic cell. In our tests on 14 cases in metals, twice the area moved the lowest segregation energy by 0.04 eV on average (6% of the mean size, and at most 0.20 eV), and the change in the work of separation by 0.05 eV on average (5% of the mean size, and at most 0.39 eV). Harder searches on other potentials found a form over 0.05 eV lower, in the bulk or at the boundary, in none of 40 random cases, and on the faces in 1 of 40. This sort passed its lab check, of the sign of a guest's effect on cohesion in metals. Most of those measurements are loose, and the size of the change is unchecked."], "members": [{"member": "Al", "r²SCAN": -1.59, "PBEsol": -1.53, "RPBE": -1.66}, {"member": "Cu", "r²SCAN": -2.43, "PBEsol": -2.49, "RPBE": -2.23}, {"member": "Rh", "note": "In r²SCAN, on the faces, the cell without the guest is magnetic, which may be an artefact.", "r²SCAN": -3.54, "PBEsol": -3.77, "RPBE": -3.45}, {"member": "Ir", "r²SCAN": -4.04, "PBEsol": -4.19, "RPBE": -4.06}], "agreement": {"margin": 0.05, "all methods": {"on_each_member's_sign": {"agree": 4, "disagree": 0}, "on_each_pair's_order": {"agree": 6, "disagree": 0}}, "PBEsol against r²SCAN": {"on_each_member's_sign": {"agree": 4, "disagree": 0}, "on_each_pair's_order": {"agree": 6, "disagree": 0}, "mean_difference": -0.095, "mean_absolute_difference_as_percent_of_the_mean_size": 4.3, "mean_absolute_difference_in_changes_between_members_as_percent_of_their_mean_size": 11.3}, "RPBE against r²SCAN": {"on_each_member's_sign": {"agree": 4, "disagree": 0}, "on_each_pair's_order": {"agree": 6, "disagree": 0}, "mean_difference": 0.05, "mean_absolute_difference_as_percent_of_the_mean_size": 3.3, "mean_absolute_difference_in_changes_between_members_as_percent_of_their_mean_size": 10.9}}}]}